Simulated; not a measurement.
{"formula": "V2Ru5As", "space_group": "Pbam", "property": "plasma frequency and Fermi velocity", "method": {"name": "r²SCAN", "program": "The DFT code and BoltzTraP2 26.3.1", "known_error": "In our tests on 28 metals, its plasma frequencies missed the measured ones by 13% in the median and were mostly too high, most of all in the magnets Fe and FeSn, at 1.7 and 2.6 times the measured."}, "notes": ["BoltzTraP2 interpolated the bands from 441 irreducible k-points. The sums over the Fermi surface are at 300 K, without spin–orbit coupling. The plasma frequency is Drude's, unscreened. All electrons are taken to have one mean free path λ, which isn't calculated. Correlations that make electrons heavier are left out."], "structure": {"cell": {"a": 5.276, "b": 10.19, "c": 4.002}, "sites": [["V", "4g", 0.1481, 0.1444, 0], ["Ru", "2b", 0, 0, 0.5], ["Ru", "4g", 0.178, 0.3916, 0], ["Ru", "4h", 0.1046, 0.7416, 0.5], ["As", "2d", 0, 0.5, 0.5]], "relaxed_in": "r²SCAN", "starting_structure": "a guess, made by putting other elements into another crystal's structure, and relaxing or resizing it with learned potentials"}, "values": {"plasma_frequency_eV": 2.57, "rms_fermi_velocity_1e5_m_per_s": 3.09, "resistivity_times_mean_free_path_1e-16_ohm_m2": 24.0, "lowest_plasma_frequency_eV": 2.18, "highest_plasma_frequency_eV": 2.77, "resistivity_times_mean_free_path_along_best_axis_1e-16_ohm_m2": 20.4, "resistivity_times_mean_free_path_along_worst_axis_1e-16_ohm_m2": 32.8}, "ground_state": {"method": "r²SCAN", "program": "dft", "energy_above_hull_meV_per_atom": 0, "magnetic_order": "none"}, "notes_on_the_results": {"notes": ["The plasma frequency is 2.77 eV along a, 2.71 along c and 2.18 along b, with a root mean square of 2.57. On their own k-mesh, these sums have 0.35 states per eV and atom at the Fermi level.", "The resistivity times λ is 20.4 × 10⁻¹⁶ Ω m² along a, 21.9 along c and 32.8 along b, with a harmonic mean of 24.0."]}, "run_times": {"this_property": ["r²SCAN single point with band energies, 5 runs (16 atoms, 210 k-points): from 13 s (bands at 80 k-points) to 33 s (bands at 320 k-points) on 16 vCPUs (AMD EPYC), summing to 2.0 min.", "BoltzTraP2, band interpolation and Boltzmann transport, 3 runs (16 atoms): from 3 s (11 bands, 80 irreducible k-points) to 5 s (12 bands, 441 irreducible k-points) on 4 vCPUs (AMD EPYC), summing to 11 s.", "Together these used 34 vCPU-minutes."]}}